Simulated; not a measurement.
{"formula": "Pd2Pt6In", "space_group": "P4_2/mnm", "property": "Bader charges", "method": {"name": "r²SCAN, with Bader's analysis of the density", "program": "our DFT code", "known_error": "In our tests on over 100 crystals, our DFT code's and VASP's mean charges of an element differed by 0.01 e in the median, and by about 0.3 e at most, in perchlorates, where our DFT code's match a calculation with all the electrons."}, "notes": ["Sites are numbered by element in the order of the structure's list, and are given only where an element's atoms differ by 0.05 e or more.", "A Bader charge is not an oxidation state: in a salt it's usually smaller, and in an alloy it also counts how the atoms share the space.", "Our own script averages the atoms' charges, and gives any maximum of the density on a bond between two like atoms of a non-metal or metalloid to those atoms.", "Electrons between the atoms, as in an electride, count as an atom's unless the density has a maximum there.", "The values leave out spin–orbit coupling."], "structure": {"cell": {"a": 8.446, "c": 3.925}, "sites": [["Pd", "4f", 0.3369, 0.3369, 0], ["Pt", "4g", 0.3288, 0.6712, 0], ["Pt", "8i", 0.0054, 0.3346, 0], ["In", "2a", 0, 0, 0]], "relaxed_in": "r²SCAN", "starting_structure": "a guess, made by putting other elements into another crystal's structure, and relaxing or resizing it with learned potentials"}, "values": {"mean_charges_e": {"Pd": 0.01, "Pt": -0.19, "In": 1.1}, "charges_of_unlike_sites_e": {"Pt1": -0.24, "Pt2": -0.16}, "mean_basin_volumes_Å3": {"Pd": 14.3, "Pt": 16.4, "In": 12.8}}, "ground_state": {"method": "r²SCAN", "program": "our DFT code", "energy_above_hull_meV_per_atom": 0, "magnetic_order": "none"}, "run_times": {"this_property": ["Our DFT code, r²SCAN single point with Bader charges (18 atoms, 350 k-points): 16 s on 16 vCPUs (Intel Xeon)."]}}